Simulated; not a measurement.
{"property": "cleavage with guests", "host": "Ir", "host_structure": "fcc", "plane": "(1 1 1)", "guest": "Be on Ir sites", "coverage": "3.91 per nm², which is 1 in 4 of the plane's own cells", "series": ["The cleavage of fcc Ir on (1 1 1), with guests on Ir sites, 1 in 4 cells", "The cleavage of fcc Ir on (1 1 1), with Be on Ir sites"], "definition": "The guests lie in an ordered sheet at the cut. The work of separation is the energy to part the crystal at a cut, per unit area, and so is the sum of the two new faces' energies. The rigid one moves the two sides apart with no atom relaxed, and the traction is its slope with the opening. The relaxed work's change for each guest is the guest's energy on the new face less that in the crystal, which is the segregation energy in Rice and Wang's theory of embrittlement. A negative one weakens the crystal. The number of guests is fixed, as in a fast fracture, and every cell is neutral. The relaxed work takes them from their lowest form in the crystal to their lowest on a face, and the rigid one parts the crystal as it has relaxed around them. The rigid values are those of one cut. The cut one layer further along, or one that leaves the guests on the other half, can be weaker. Other defects of the same atoms in the crystal, such as an interstitial guest beside a vacancy, weren't searched, and may be lower. The z axis is the plane's normal, so a slab's upper face is (1 1 1).", "method": "r²SCAN in VASP 6.6.1 (a patched build), on 28 sites that are 15.5 Å thick, in a cell of 5.44 × 5.44 Å at 60°, with about 12.5 Å of vacuum once they're apart. The learned potential PET-MAD ranked the plane's cuts, of which r²SCAN's lowest was taken, and searched the clean faces for a reconstruction in this cell. It then relaxed the guest from the faces' outermost Ir sites, and from each sort of Ir site in the crystal, in 22 relaxations. r²SCAN relaxed the lowest forms, and every value and structure here is DFT's. In the crystal the plane's lattice and the cell's lean were held, and its height relaxed on the coarser mesh, so the traction at no opening isn't quite zero. The guest was given no moment of its own in its relaxations. In the guest's relaxations, the host's own atoms were given moments only on a face whose clean form has some. Proposed forms in which a layer peels off, or a whole dense plane of a clean face slides onto other sites, were left out, since in a metastable crystal they begin another phase. The slab's middle, with 4 of its atoms, was held as in the crystal. The rest was relaxed on 25 k-points, and the energy is on 75 k-points, with Methfessel–Paxton smearing of 0.16 eV and, where its faces differ, a dipole correction. A relaxation had that only if the slab has a gap and its two vacuum levels differ by over 1 eV. The closed cell has the same points in the plane, and its cut was opened by lengthening its third vector, with fewer points along that as it opens, which can move the curve's tail by up to 3% of the work. All values are from plane waves to 600 eV and the PAW datasets Ir_sv_GW and Be. Stresses were corrected for the basis's Pulay stress. Moments, parallel on each face, were tried on any d elements among the atoms that lose bonds. A magnetic state is given if it's over 4 meV lower, so where moments are just setting in, a traction can be too high by a few per cent of the peak. PBEsol, RPBE and r²SCAN+rVV10 repeated the key energies, and the traction at r²SCAN's peak, as single points on its structures, strained to their own lattices, but for r²SCAN+rVV10, which is on r²SCAN's. The other functionals had the starting moments of r²SCAN's magnetic states, and tried no others. Bader's charges are from critic2. Neighbours are listed out to 3.32 Å, or to 1.22 times the nearest one's distance if that is more, and gaps are those on the k-mesh. There is no spin–orbit coupling, zero-point motion or temperature.", "known_errors": "On the cases calculated so far, the main method missed its check against published measurements, most of them taken from abstracts or at second hand: against solutes' measured enthalpies of segregation to elements' surfaces, the sign was right in 63 of 69. The size was off by 85% (0.33 eV) at the median of 30, and typically 1.7 times the measured one, and the order was right in 87% of the pairs whose measurements differ by over 30%. In a few tests, a finer k-mesh, a thicker slab or single points in a second code, our DFT code, moved a guest's change in the relaxed work by about 0.01 eV, or under 1% of its cell's work. A harder search of 9 random cases moved none by over 0.01 eV. Those forms are included, but a face, or a guest on a site, may have a lower one too. The changes in the rigid work and the traction depend far more on the guest's form, and on how it lies to the cut: with N in AlN, two equally low forms give the first as 0.0 and −1.0 eV. ", "change_in_the_relaxed_work_eV_per_guest": {"r2SCAN": 0.19, "PBEsol": 0.15, "RPBE": 0.23, "r2SCAN+rVV10": 0.08}, "agreement_on_that_change": "The methods agree on the sign. They span 0.15 eV, or 92% of their mean size.", "change_in_the_relaxed_work_percent": {"r2SCAN": 2.3, "PBEsol": 1.8, "RPBE": 3.3, "r2SCAN+rVV10": 0.8}, "change_in_the_rigid_work_eV_per_guest": {"r2SCAN": 0.27, "PBEsol": 0.23, "RPBE": 0.33, "r2SCAN+rVV10": 0.16}, "change_in_the_peak_traction_percent": {"r2SCAN": -0.9, "PBEsol": -2.2, "RPBE": -0.9, "r2SCAN+rVV10": -1.5}, "agreement_on_the_traction's_change": "A method is within 1.5 percentage points of zero, so the sign is unsure. The methods span 1.3 percentage points, or 95% of their mean size.", "relaxed_work_of_separation_J_per_m2": {"with_guests": {"r2SCAN": 5.16, "PBEsol": 5.42, "RPBE": 4.29, "r2SCAN+rVV10": 5.95}, "clean": {"r2SCAN": 5.04, "PBEsol": 5.33, "RPBE": 4.15, "r2SCAN+rVV10": 5.9}}, "peak_traction_GPa": {"with_guests": {"r2SCAN": 42.1, "PBEsol": 43.8, "RPBE": 37.0, "r2SCAN+rVV10": 44.4}, "clean": {"r2SCAN": 42.5, "PBEsol": 44.7, "RPBE": 37.3, "r2SCAN+rVV10": 45.1}}, "cut": {"bonds_broken_in_the_cell": "12 Ir–Ir of 2.72 Å", "outermost_atoms": "4 Ir on both faces", "gap_between_its_atomic_planes_ang": 2.22}, "perfect_crystal_r2SCAN": {"space_group": "Fm-3m (225)", "conventional_cell_to_which_the_indices_refer": {"a_ang": 3.843}, "atoms": [{"element": "Ir", "neighbours_ang": "12 Ir at 2.718", "bader_charge_e": 0.0}]}, "guest_in_the_crystal_r2SCAN": {"distance_from_the_cut's_middle_ang": 1.09, "neighbours_ang": "6 Ir at 2.678, 6 Ir at 2.718", "bader_charge_e": 1.62, "expansion_along_the_normal_on_the_coarser_mesh_ang": -0.05, "that_on_the_finer_mesh_estimated_from_its_remaining_stress_ang": -0.08, "starts_on_the_coarser_mesh": [{"start": "one of the search's", "ended": "as the one given"}], "structure": {"cell_ang": [[5.435, 0.0, 0.0], [2.718, 4.707, 0.0], [-2.718, -1.569, 15.479]], "atoms_ang": ["Ir 1.359 0.785 1.073", "Ir 2.720 1.570 3.301", "Ir 4.077 2.354 5.522", "Ir 5.437 3.139 7.749", "Ir 6.794 3.923 9.958", "Ir 8.158 4.710 12.199", "Ir 2.723 3.135 1.069", "Ir 4.077 3.920 3.301", "Ir 5.437 4.706 5.519", "Ir 6.794 5.490 7.749", "Ir 8.156 6.275 9.967", "Ir 9.512 7.055 12.199", "Ir 10.871 7.845 14.373", "Ir 4.077 0.791 1.069", "Ir 5.433 1.570 3.301", "Ir 6.794 2.355 5.519", "Ir 8.152 3.139 7.749", "Ir 9.512 3.925 9.967", "Ir 10.866 4.710 12.199", "Ir 12.230 5.492 14.373", "Ir 5.430 3.135 1.069", "Ir 6.794 3.923 3.310", "Ir 8.152 4.706 5.519", "Ir 9.512 5.492 7.745", "Ir 10.869 6.275 9.967", "Ir 12.230 7.061 12.194", "Ir 13.589 7.845 14.373", "Be 9.512 5.492 14.373"]}}, "guest_on_a_face_r2SCAN": {"face": "upper", "height_over_the_host's_outermost_atom_ang": -0.16, "neighbours_ang": "2 Ir at 2.493, 1 Ir at 2.561, 2 Ir at 2.656, 2 Ir at 2.724, 2 Ir at 2.789", "bader_charge_e": 1.54, "work_function_eV": {"upper_face": 5.35, "lower_face": 5.54}, "starts_on_the_coarser_mesh": [{"start": "one of the search's", "ended": "as the one given"}], "structure": {"cell_ang": [[5.435, 0.0, 0.0], [2.718, 4.707, 0.0], [0.0, 0.0, 25.8]], "atoms_ang": ["Ir 1.356 0.782 6.297", "Ir 2.716 1.568 8.460", "Ir 4.075 2.352 10.680", "Ir 5.436 3.138 12.907", "Ir 6.799 3.924 15.094", "Ir 8.169 4.715 17.364", "Ir 2.715 3.135 6.300", "Ir 4.074 3.919 8.460", "Ir 5.433 4.706 10.673", "Ir 6.795 5.491 12.907", "Ir 8.156 6.277 15.140", "Ir 9.512 7.050 17.359", "Ir 10.872 7.851 19.492", "Ir 4.073 0.782 6.300", "Ir 5.431 1.568 8.460", "Ir 6.793 2.351 10.673", "Ir 8.154 3.138 12.907", "Ir 9.514 3.924 15.140", "Ir 10.862 4.712 17.359", "Ir 12.236 5.489 19.492", "Ir 5.431 3.135 6.300", "Ir 6.792 3.920 8.464", "Ir 8.153 4.706 10.673", "Ir 9.512 5.491 12.907", "Ir 10.872 6.276 15.140", "Ir 12.230 7.060 17.360", "Ir 13.576 7.837 19.496", "Be 9.584 5.533 19.336"]}}, "clean_slab_r2SCAN": {"work_function_eV": 5.52, "largest_move_from_the_crystal's_sites_ang": 0.06}, "rigid_opening_with_guests_r2SCAN": {"columns": ["opening_ang", "energy_J_per_m2", "traction_GPa"], "rows": ["0 | 0.0 | 0.45", "0.25 | 0.542 | 35.9", "0.45 | 1.344 | 42.1", "0.65 | 2.169 | 39.3", "0.9 | 3.056 | 31.4", "1.4 | 4.227 | 16.3", "2.2 | 4.983 | 4.79", "apart | 5.287 | –"]}, "rigid_opening_clean_r2SCAN": {"columns": ["opening_ang", "energy_J_per_m2", "traction_GPa"], "rows": ["0 | 0.0 | 0.13", "0.25 | 0.559 | 36.9", "0.45 | 1.374 | 42.5", "0.65 | 2.193 | 38.8", "0.9 | 3.059 | 30.3", "1.4 | 4.162 | 15.0", "2.2 | 4.844 | 4.21", "apart | 5.117 | –"]}, "run_times": ["r²SCAN relaxation of the crystal, in VASP (1 atoms): 229 s on 16 vCPUs (AMD EPYC).", "a search of cuts and their faces on the learned potential PET-MAD (7 atoms): 72 s on 16 vCPUs (Intel Xeon).", "r²SCAN relaxation of a slab, in VASP (7 atoms): 129 s on 16 vCPUs (AMD EPYC).", "r²SCAN trial of moments, in VASP (7 atoms): 237 s on 16 vCPUs (Intel Xeon).", "r²SCAN relaxation of a slab, from a shake, in VASP (7 atoms): 463 s on 16 vCPUs (Intel Xeon).", "a search of faces in a wider cell on the learned potential PET-MAD (28 atoms): 228 s on 16 vCPUs (AMD EPYC).", "r²SCAN relaxation of a slab, in VASP, 2 runs (28 atoms): 318 to 909 s each on 32 vCPUs (AMD EPYC).", "r²SCAN trial of moments, in VASP (28 atoms): 802 s on 32 vCPUs (AMD EPYC).", "r²SCAN relaxation of a slab, from a shake, in VASP (28 atoms): 2,228 s on 32 vCPUs (AMD EPYC).", "a search of a guest's sites on the learned potential PET-MAD (28 atoms): 83 s on 16 vCPUs (AMD EPYC).", "r²SCAN single point of the closed cell, in VASP, 3 runs (28 atoms): 291 to 1,136 s each on 32 vCPUs (AMD EPYC).", "r²SCAN single point of a slab, in VASP, 4 runs (28 atoms): 867 to 5,164 s each on 32 vCPUs (AMD EPYC, Intel Xeon).", "r²SCAN single point of a partly opened cut, in VASP, 12 runs (28 atoms): 485 to 1,535 s each on 32 vCPUs (AMD EPYC, Intel Xeon).", "PBEsol relaxation of the crystal, in VASP (1 atoms): 30 s on 16 vCPUs (AMD EPYC).", "PBEsol single point of the closed cell, in VASP, 2 runs (28 atoms): 252 to 295 s each on 32 vCPUs (AMD EPYC, Intel Xeon).", "PBEsol single point of a slab, in VASP, 4 runs (28 atoms): 320 to 1,367 s each on 32 vCPUs (AMD EPYC, Intel Xeon).", "PBEsol single point of a partly opened cut, in VASP, 2 runs (28 atoms): 283 to 323 s each on 32 vCPUs (AMD EPYC, Intel Xeon).", "RPBE relaxation of the crystal, in VASP (1 atoms): 33 s on 16 vCPUs (AMD EPYC).", "RPBE single point of the closed cell, in VASP, 2 runs (28 atoms): 279 to 426 s each on 32 vCPUs (AMD EPYC).", "RPBE single point of a slab, in VASP, 4 runs (28 atoms): 313 to 1,844 s each on 32 vCPUs (AMD EPYC, Intel Xeon).", "RPBE single point of a partly opened cut, in VASP, 2 runs (28 atoms): 319 to 412 s each on 32 vCPUs (AMD EPYC, Intel Xeon).", "r²SCAN+rVV10 single point of the closed cell, in VASP, 2 runs (28 atoms): 389 to 966 s each on 32 vCPUs (AMD EPYC, Intel Xeon).", "r²SCAN+rVV10 single point of a slab, in VASP, 4 runs (28 atoms): 949 to 2,151 s each on 32 vCPUs (AMD EPYC, Intel Xeon).", "r²SCAN+rVV10 single point of a partly opened cut, in VASP, 2 runs (28 atoms): 679 to 936 s each on 32 vCPUs (AMD EPYC, Intel Xeon).", "r²SCAN relaxation of the crystal with its guest, in VASP (28 atoms): 1,032 s on 32 vCPUs (AMD EPYC)."]}